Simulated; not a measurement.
{"material": "P6₃/m Nb₃Te₄(10-10) on R-3m NaHoS₂(10-14)", "family": "metals on semiconductors and insulators", "design": {"substrate": "NaHoS2", "film": "Nb3Te4", "fit": 1}, "method": "One abrupt interface between two stoichiometric slabs in vacuum, at 0 K, with the film strained to the substrate. Indices are on the axes of each space group's standard setting. Each crystal was relaxed beforehand in r²SCAN+rVV10 in VASP. The learned potential PET-MAD ranked its faces and endings, and with D3 chose the arrangement, and but for magnetic metals and some other magnets set the film's thinning and inner displacements and each slab's far face, which DFT holds as they are. r²SCAN+rVV10 in our DFT code (PAW, 480 eV, dipole correction) relaxed up to 6 Å on each side of the interface, and the same atoms of each slab alone, for up to three pairs of endings. The values are those of the pair with the highest work of separation less the cost of its two cuts, which is the potential's less what the bare slabs gain in DFT. Band edges are those of the unstrained bulk crystals in HSE06, plus any spin–orbit shift from r²SCAN in VASP, lined up by the atoms' potentials in each slab's middle, and followed to the interface along any field there.", "check_against_measurements": {"summary": "The barriers were compared with published measurements on 249 pairs, whatever face was measured and with a pair's two barriers related by its measured gap, and were 0.45 eV off for electrons and 0.53 for holes (root mean square), with the largest misses on wide gaps. Their differences between two substrates under one metal beat predicting none, though for electrons only narrowly without the gaps of over 5 eV, but those between two metals on one substrate didn't: they were 0.44 eV off against 0.38, though 70% of those measured at 0.2 eV or more had the right sign. The works were compared with those of 62 pairs, mostly from liquid drops on ceramics or glass and then raised by 28% (the median by which the solid metals' calculated surface energies exceed their liquids' measured surface tensions), and were 0.76 J/m² too high on average, most of all on nitrides, SiC and diamond, and their differences were worse than predicting none (1.04 against 0.54 J/m²). The dipole is unchecked. Where two metals' barriers were calculated to differ by 0.65 eV or more, the measured difference was typically a third of that, so a ranking of metals is the calculation's, and may not hold in real contacts. The 25 electron barriers that were calculated at 0.6 eV or less, with 1.5 eV or more for holes, were 0.5 eV too low on average. About a fifth of the library was added after this comparison: most of its magnets, ordered alloys and semimetals, every crystal of over 24 atoms, and those with Pr, Nd or a noble gas. Eleven electron barriers with those metals, seven of them Cr's, were then 0.77 eV off, or 0.43 without Cr on BN, which was 2.2 eV too low. Three more were stopped unfinished.", "properties": {"electron barrier": {"bar": "missed, with an error in a change of substrate of 0.63 eV, against a bar of 0.40 and 1.31 for predicting no change", "least_change_taken_as_resolved": "0.65 eV"}, "hole barrier": {"bar": "missed, with an error in a change of substrate of 0.80 eV, against a bar of 0.40 and 1.71 for predicting no change", "least_change_taken_as_resolved": "0.8 eV"}}, "failed": {"a barrier's change between two metals on one substrate": "an error of 0.44 eV, against a bar of 0.40 and 0.38 for predicting no change", "work of separation": "an error in a change of 1.04 J/m², against a bar of 0.45 and 0.54 for predicting no change"}}, "known_limit": "Against measurements of liquid metals on crystals with a gap, this method's works of separation did worse than predicting no change. They are those of ideal, clean faces, and can be many times the measured ones, above all on diamond, SiC and nitrides. Where our DFT code holds a lanthanide's 4f shell in the core, it uses pslibrary's PAW files with an added f projector. That projector was set by agreement with VASP, so a repeat in VASP isn't wholly independent.", "warnings": ["The 4f electrons of Ho are held in the core, as for a trivalent atom, by pslibrary's PAW files with an added f projector that was set by agreement with VASP.", "Nothing tests how far the two crystals would react in time, or whether this interface could be grown. Other faces, endings or oxygen contents can give very different values."], "substrate": {"formula": "NaHoS2", "space_group": "R-3m", "lattice_lengths_A": [3.932, 3.932, 19.651], "face": "(10-14)", "cells_in_the_ending": 1, "outer_planes_before_relaxing": "NaHoS₂, NaHoS₂ at 2.9 Å", "on_the_relaxed_bare_face": "each element's outermost atom lies at a depth of 0.0 Å for S, 0.1 Å for Na and 0.3 Å for Ho", "hse06_gap_eV": 3.11, "r2scan_rvv10_gap_without_spin_orbit_coupling_eV": 2.61, "spin_orbit_coupling_included": true, "bare_ionisation_energy_eV": 5.76, "bare_electron_affinity_eV": 2.65}, "film": {"formula": "Nb3Te4", "space_group": "P6_3/m", "lattice_lengths_A": [10.752, 10.752, 3.648], "face": "(10-10)", "cells_in_the_ending": 1, "outer_planes_before_relaxing": "Nb, Te at 0.3 Å, Te at 1.5 Å, Nb at 1.9 Å", "on_the_relaxed_bare_face": "each element's outermost atom lies at a depth of 0.0 Å for Nb and 0.0 Å for Te", "note": "The lattice lengths are the unstrained crystal's, and the bare levels the strained film's.", "bare_work_function_eV": 3.78}, "fit": "3 cells of Nb₃Te₄(10-10) on 4 of NaHoS₂(10-14), with [1-210] along [4-40-1], in 125.4 Å² and 196 atoms; the film is strained by +4.4% and +2.1% in the plane and −2.9% along its normal", "values": {"electron_barrier_eV": 0.74, "hole_barrier_eV": 2.37, "work_of_separation_J_per_m2": 0.72, "shortest_distance_across_A": 2.59, "interface_dipole_eV": 0.38}, "standard_errors": {}, "definitions": {"electron_barrier_eV": "The substrate's conduction edge less the Fermi level.", "hole_barrier_eV": "The Fermi level less the substrate's valence edge.", "work_of_separation_J_per_m2": "The energy to part the interface into two relaxed slabs, with the film still strained.", "shortest_distance_across_A": "The shortest distance between an atom of the substrate and one of the film.", "interface_dipole_eV": "How far joining raises the film's levels against the substrate's, from where a common vacuum level puts them."}, "search": ["the learned potential PET-MAD, with D3's dispersion, relaxed 32 placings of 2 pairs of endings, and has a work of separation of 0.83 J/m² for this one", "NaHoS₂ ends, before relaxing and in one cell of its face, in NaHoS₂, NaHoS₂ at 2.9 Å", "Nb₃Te₄ ends, before relaxing and in one cell of its face, in Nb, Te at 0.3 Å, Te at 1.5 Å, Nb at 1.9 Å", "the potential has no spin, and was given Y in place of Ho"], "other_endings": ["in the same DFT with Nb₃Te₄ ending in Te, Te₂ at 0.6 Å, Nb at 1.1 Å, Nb₂ at 2.1 Å, which ranks 0.40 J/m² behind: electron barrier 1.85 eV, hole barrier 1.26 eV, dipole +0.34 eV and work of separation 0.33 J/m², with a bare work function of 4.84 eV for Nb₃Te₄ and Nb–S nearest across (its joined cell's furthest atom, of S, moved 0.75 Å)"], "bonding": "shortest distance across 2.59 Å (Nb–S, the film's atom first); contacts within 1.17 times their covalent radii and 0.7 Å of both atoms' shortest: Nb–S 4.0 per nm² at 2.59–2.85 Å, Nb–Ho 1.6 per nm² at 3.00–3.38 Å, Nb–Na 1.6 per nm² at 3.06–3.26 Å, Te–Ho 2.4 per nm² at 3.14–3.69 Å, Te–Na 2.4 per nm² at 3.34–3.39 Å", "structure": {"cell_A": [[7.865, 7.97, 0.0], [-7.865, 7.97, 0.0], [0.0, 0.0, 50.4]], "symbols": "S Na Ho S S Na Ho S S Na Ho S S Na Ho S S Na Ho S S Na Ho S S Na Ho S S Na Ho S S Na Ho S S Na Ho S S Na Ho S S Na Ho S S Na Ho S S Na Ho S S Na Ho S S Na Ho S S Na Ho S S Na Ho S S Na Ho S S Na Ho S S Na Ho S S Na Ho S S Na Ho S S Na Ho S S Na Ho S S Na Ho S S Na Ho S S Na Ho S Te Te Te Nb Nb Nb Nb Te Te Te Nb Te Te Nb Te Te Te Nb Nb Nb Nb Te Te Te Nb Te Te Nb Te Te Te Nb Nb Nb Nb Te Te Te Nb Te Te Nb Te Te Te Nb Nb Nb Nb Te Te Te Nb Te Te Nb Te Te Te Nb Nb Nb Nb Te Te Te Nb Te Te Nb Te Te Te Nb Nb Nb Nb Te Te Te Nb Te Te Nb", "substrate_atoms": 112, "positions_from_the_learned_potential_A": [[5.9, 6.38, 7.31], [3.94, 4.3, 7.44], [-3.93, 8.15, 7.6], [-1.97, 10.08, 7.52], [0.0, 8.32, 10.25], [5.9, 6.21, 10.24], [-1.97, 10.24, 10.25], [3.93, 4.14, 10.34], [-1.97, 10.28, 13.02], [-3.93, 8.18, 13.09], [3.93, 4.19, 13.09], [5.9, 6.08, 13.17], [-0.0, 12.22, 15.81], [-1.97, 10.12, 15.89], [5.9, 6.13, 15.89], [-3.93, 8.02, 15.96], [5.9, 6.19, 18.61], [3.93, 4.09, 18.69], [-3.93, 8.07, 18.69], [-1.97, 9.96, 18.76], [-0.03, 8.11, 21.46], [5.88, 6.04, 21.52], [-1.95, 10.05, 21.47], [-3.95, 11.9, 21.55], [-1.93, 10.2, 24.17], [-3.86, 8.21, 24.14], [0.01, 12.06, 24.22], [-1.94, 13.84, 24.5], [1.97, 6.38, 7.31], [0.0, 4.3, 7.44], [0.0, 0.18, 7.6], [1.97, 2.11, 7.52], [-3.93, 8.32, 10.25], [1.96, 6.21, 10.24], [1.97, 2.27, 10.25], [-0.0, 4.14, 10.34], [1.97, 2.31, 13.02], [0.0, 0.21, 13.09], [0.0, 4.19, 13.09], [1.97, 6.08, 13.17], [3.93, 4.25, 15.81], [1.97, 2.15, 15.89], [1.97, 6.13, 15.89], [0.0, 0.05, 15.96], [1.97, 6.19, 18.61], [0.0, 4.09, 18.69], [0.0, 0.1, 18.69], [-5.9, 9.96, 18.76], [-3.93, 8.14, 21.44], [2.0, 6.06, 21.42], [1.95, 2.05, 21.47], [-0.02, 3.97, 21.52], [1.82, 2.05, 24.26], [7.74, 7.85, 24.19], [3.98, 4.11, 24.26], [2.08, 5.95, 24.16], [-5.9, 6.38, 7.31], [0.0, 12.27, 7.44], [0.0, 8.15, 7.6], [1.97, 10.08, 7.52], [3.93, 8.32, 10.25], [-5.9, 6.21, 10.24], [1.97, 10.24, 10.25], [-0.0, 12.11, 10.34], [1.97, 10.28, 13.02], [0.0, 8.18, 13.09], [0.0, 12.16, 13.09], [-5.9, 6.08, 13.17], [-3.93, 4.25, 15.81], [1.97, 10.12, 15.89], [-5.9, 6.13, 15.89], [0.0, 8.02, 15.96], [-5.9, 6.19, 18.61], [-0.0, 12.06, 18.69], [-0.0, 8.07, 18.69], [1.97, 9.96, 18.76], [3.96, 8.15, 21.47], [-5.85, 6.06, 21.5], [1.95, 9.97, 21.51], [0.04, 11.97, 21.57], [1.88, 10.06, 24.3], [-0.01, 7.99, 24.41], [3.83, 11.87, 24.27], [-5.76, 5.9, 24.61], [-1.96, 6.38, 7.31], [-3.93, 4.3, 7.44], [3.93, 8.15, 7.6], [-1.97, 2.11, 7.52], [0.0, 0.34, 10.25], [-1.97, 6.21, 10.24], [-1.97, 2.27, 10.25], [-3.93, 4.14, 10.34], [-1.97, 2.31, 13.02], [3.93, 8.18, 13.09], [-3.93, 4.19, 13.09], [-1.97, 6.08, 13.17], [-0.0, 4.25, 15.81], [-1.97, 2.15, 15.89], [-1.97, 6.13, 15.89], [3.93, 8.02, 15.96], [-1.97, 6.19, 18.61], [-3.93, 4.09, 18.69], [3.93, 8.07, 18.69], [5.9, 9.96, 18.76], [-0.01, 0.16, 21.45], [-2.01, 6.04, 21.48], [-1.96, 2.06, 21.52], [3.92, 11.9, 21.59], [-1.89, 2.26, 24.43], [3.97, 7.96, 24.4], [0.14, 4.23, 24.17], [-2.18, 5.75, 24.72], [4.31, 9.76, 43.09], [0.14, 2.9, 42.78], [3.0, 5.77, 42.71], [0.3, 5.71, 41.96], [5.22, 8.03, 41.13], [-2.23, 3.16, 41.07], [2.42, 5.2, 40.03], [-0.34, 5.09, 39.39], [2.74, 8.19, 39.66], [6.49, 9.35, 39.09], [4.64, 7.46, 37.56], [2.7, 5.49, 37.15], [4.33, 9.79, 36.04], [2.39, 7.82, 35.63], [0.5, 5.86, 34.16], [4.19, 7.0, 33.53], [-0.61, 2.08, 33.6], [4.49, 9.95, 33.12], [1.41, 4.15, 32.16], [1.69, 7.15, 32.0], [6.5, 9.3, 31.03], [3.74, 9.21, 30.54], [-1.1, 4.25, 30.66], [2.62, 5.44, 30.02], [0.72, 3.49, 28.51], [-1.22, 1.48, 27.96], [0.35, 5.83, 27.14], [-1.58, 3.93, 26.67], [1.69, 12.42, 43.09], [-2.48, 5.56, 42.78], [0.38, 8.42, 42.71], [-2.33, 8.36, 41.96], [2.6, 10.69, 41.13], [-4.85, 5.82, 41.07], [-0.2, 7.85, 40.03], [-2.96, 7.75, 39.39], [0.12, 10.84, 39.66], [3.87, 12.0, 39.09], [2.02, 10.12, 37.56], [0.08, 8.15, 37.15], [1.71, 12.44, 36.04], [-0.23, 10.47, 35.63], [-2.13, 8.52, 34.16], [1.57, 9.65, 33.53], [-3.23, 4.74, 33.6], [1.87, 12.6, 33.12], [-1.21, 6.8, 32.16], [-0.93, 9.81, 32.0], [3.86, 11.98, 31.02], [1.1, 11.88, 30.53], [-3.75, 6.95, 30.66], [-0.02, 8.07, 30.01], [-2.01, 6.04, 28.64], [-3.98, 4.08, 27.98], [-2.16, 8.39, 27.1], [-4.02, 6.44, 26.62], [6.93, 7.1, 43.09], [-5.1, 8.22, 42.78], [-2.24, 11.08, 42.71], [2.92, 3.05, 41.96], [-0.03, 13.34, 41.13], [0.39, 0.51, 41.07], [-2.82, 10.51, 40.03], [2.29, 2.43, 39.39], [5.36, 5.53, 39.66], [1.25, 14.66, 39.09], [-0.6, 12.77, 37.56], [-2.54, 10.81, 37.15], [6.95, 7.13, 36.04], [5.01, 5.16, 35.63], [3.12, 3.2, 34.16], [-1.05, 12.31, 33.53], [-5.85, 7.39, 33.6], [7.11, 7.29, 33.12], [-3.84, 9.46, 32.16], [4.32, 4.49, 32.0], [1.23, 14.65, 31.02], [6.34, 6.54, 30.53], [1.55, 1.65, 30.61], [-2.61, 10.74, 30.02], [-4.49, 8.78, 28.5], [-6.47, 6.89, 27.93], [3.22, 3.31, 27.22], [1.28, 1.46, 26.69]], "relaxed_positions_A": [[5.9, 6.38, 7.31], [3.94, 4.3, 7.44], [-3.93, 8.15, 7.6], [-1.97, 10.08, 7.52], [0.0, 8.32, 10.25], [5.9, 6.21, 10.24], [-1.97, 10.24, 10.25], [3.93, 4.14, 10.34], [-1.97, 10.28, 13.02], [-3.93, 8.18, 13.09], [3.93, 4.19, 13.09], [5.9, 6.08, 13.17], [0.0, 12.22, 15.81], [-1.97, 10.12, 15.89], [5.9, 6.13, 15.89], [-3.93, 8.02, 15.96], [5.9, 6.19, 18.61], [3.93, 4.09, 18.69], [-3.93, 8.07, 18.69], [-1.97, 9.96, 18.76], [-0.02, 8.12, 21.41], [5.87, 6.03, 21.52], [-1.95, 10.04, 21.46], [-3.94, 11.86, 21.53], [-1.91, 10.2, 24.11], [-3.82, 8.18, 24.09], [0.02, 12.04, 24.16], [-1.92, 13.81, 24.43], [1.97, 6.38, 7.31], [0.0, 4.3, 7.44], [0.0, 0.18, 7.6], [1.97, 2.11, 7.52], [-3.93, 8.32, 10.25], [1.96, 6.21, 10.24], [1.97, 2.27, 10.25], [-0.0, 4.14, 10.34], [1.97, 2.31, 13.02], [0.0, 0.21, 13.09], [0.0, 4.19, 13.09], [1.97, 6.08, 13.17], [3.93, 4.25, 15.81], [1.97, 2.15, 15.89], [1.97, 6.13, 15.89], [0.0, 0.05, 15.96], [1.97, 6.19, 18.61], [0.0, 4.09, 18.69], [0.0, 0.1, 18.69], [-5.9, 9.96, 18.76], [-3.92, 8.14, 21.4], [2.0, 6.03, 21.42], [1.95, 2.05, 21.47], [-0.01, 3.94, 21.55], [1.85, 2.0, 24.2], [7.76, 7.82, 24.15], [3.99, 4.09, 24.24], [2.11, 5.9, 24.12], [-5.9, 6.38, 7.31], [0.0, 12.27, 7.44], [0.0, 8.15, 7.6], [1.97, 10.08, 7.52], [3.93, 8.32, 10.25], [-5.9, 6.21, 10.24], [1.97, 10.24, 10.25], [-0.0, 12.11, 10.34], [1.97, 10.28, 13.02], [0.0, 8.18, 13.09], [0.0, 12.16, 13.09], [-5.9, 6.08, 13.17], [-3.93, 4.25, 15.81], [1.97, 10.12, 15.89], [-5.9, 6.13, 15.89], [0.0, 8.02, 15.96], [-5.9, 6.19, 18.61], [0.0, 12.06, 18.69], [0.0, 8.07, 18.69], [1.97, 9.96, 18.76], [3.96, 8.15, 21.43], [-5.84, 6.04, 21.52], [1.97, 9.96, 21.51], [0.05, 11.94, 21.54], [1.88, 10.05, 24.25], [0.02, 7.94, 24.46], [3.85, 11.84, 24.27], [-5.76, 5.87, 24.53], [-1.96, 6.38, 7.31], [-3.93, 4.3, 7.44], [3.93, 8.15, 7.6], [-1.97, 2.11, 7.52], [0.0, 0.34, 10.25], [-1.97, 6.21, 10.24], [-1.97, 2.27, 10.25], [-3.93, 4.14, 10.34], [-1.97, 2.31, 13.02], [3.93, 8.18, 13.09], [-3.93, 4.19, 13.09], [-1.97, 6.08, 13.17], [0.0, 4.25, 15.81], [-1.97, 2.15, 15.89], [-1.97, 6.13, 15.89], [3.93, 8.02, 15.96], [-1.97, 6.19, 18.61], [-3.93, 4.09, 18.69], [3.93, 8.07, 18.69], [5.9, 9.96, 18.76], [-0.01, 0.15, 21.4], [-1.99, 6.01, 21.53], [-1.96, 2.06, 21.55], [3.93, 11.87, 21.59], [-1.9, 2.21, 24.35], [3.98, 7.94, 24.44], [0.18, 4.15, 24.23], [-2.15, 5.7, 24.66], [4.26, 9.72, 43.07], [0.09, 2.86, 42.76], [2.95, 5.72, 42.7], [0.25, 5.66, 41.94], [5.17, 7.99, 41.12], [-2.28, 3.12, 41.05], [2.37, 5.15, 40.01], [-0.39, 5.05, 39.37], [2.69, 8.14, 39.65], [6.44, 9.3, 39.08], [4.59, 7.42, 37.55], [2.65, 5.45, 37.14], [4.28, 9.74, 36.03], [2.34, 7.77, 35.62], [0.44, 5.82, 34.14], [4.14, 6.95, 33.51], [-0.66, 2.04, 33.58], [4.44, 9.9, 33.1], [1.36, 4.1, 32.14], [1.64, 7.11, 31.98], [6.46, 9.25, 31.02], [3.69, 9.17, 30.52], [-1.13, 4.24, 30.59], [2.57, 5.41, 30.0], [0.69, 3.49, 28.42], [-1.23, 1.47, 27.97], [0.32, 5.85, 27.1], [-1.6, 3.88, 26.63], [1.63, 12.37, 43.07], [-2.53, 5.52, 42.76], [0.33, 8.38, 42.7], [-2.38, 8.32, 41.94], [2.55, 10.64, 41.12], [-4.9, 5.78, 41.05], [-0.25, 7.81, 40.01], [-3.01, 7.7, 39.37], [0.06, 10.8, 39.65], [3.82, 11.96, 39.08], [1.97, 10.07, 37.55], [0.03, 8.11, 37.14], [1.65, 12.4, 36.03], [-0.29, 10.43, 35.62], [-2.18, 8.47, 34.14], [1.52, 9.61, 33.51], [-3.28, 4.69, 33.58], [1.82, 12.56, 33.1], [-1.27, 6.76, 32.14], [-0.98, 9.76, 31.98], [3.81, 11.93, 31.0], [1.05, 11.84, 30.51], [-3.8, 6.92, 30.62], [-0.07, 8.04, 29.99], [-2.06, 6.07, 28.57], [-3.99, 4.05, 27.96], [-2.18, 8.37, 27.0], [-4.06, 6.39, 26.57], [6.88, 7.06, 43.07], [-5.16, 8.17, 42.76], [-2.29, 11.04, 42.7], [2.87, 3.01, 41.94], [-0.08, 13.3, 41.12], [0.34, 0.46, 41.05], [-2.87, 10.47, 40.01], [2.23, 2.39, 39.37], [5.31, 5.49, 39.65], [1.2, 14.62, 39.08], [-0.65, 12.73, 37.55], [-2.59, 10.76, 37.14], [6.9, 7.09, 36.03], [4.96, 5.12, 35.62], [3.07, 3.16, 34.14], [-1.11, 12.27, 33.51], [-5.9, 7.35, 33.58], [7.06, 7.24, 33.1], [-3.89, 9.42, 32.14], [4.27, 4.45, 31.98], [1.17, 14.6, 31.01], [6.29, 6.5, 30.51], [1.53, 1.64, 30.56], [-2.65, 10.69, 30.0], [-4.45, 8.73, 28.46], [-6.49, 6.9, 27.92], [3.22, 3.28, 27.17], [1.24, 1.44, 26.66]], "largest_force_eV_per_A": 0.091}, "run_times": ["structure search with the learned potential PET-MAD and D3 (196 atoms): 248 s on 16 vCPUs (AMD EPYC).", "r²SCAN+rVV10 potentials and edges of a bulk crystal in our DFT code (4 atoms): 4 s on 16 vCPUs (AMD EPYC).", "HSE06 band edges of a bulk crystal in our DFT code (4 atoms): 23 s on 16 vCPUs (Intel Xeon).", "r²SCAN+rVV10 relaxation of a slab in our DFT code, 5 runs (84 to 196 atoms): 76 to 1,369 s each on 16 vCPUs (AMD EPYC, Intel Xeon).", "r²SCAN+rVV10 single point of a slab in our DFT code, 2 runs (196 atoms): 831 to 1,032 s each on 60 vCPUs (Intel Xeon).", "r²SCAN+rVV10 single point of a slab in our DFT code, 3 runs (84 to 112 atoms): 128 to 283 s each on 16 vCPUs (AMD EPYC, Intel Xeon)."]}